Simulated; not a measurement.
{"material": "I4/mmm Pt₂Si(101) on Ia-3 Gd₂O₃(110)", "family": "metals on semiconductors and insulators", "design": {"substrate": "Gd2O3", "film": "Pt2Si", "fit": 1}, "method": "One abrupt interface between two stoichiometric slabs in vacuum, at 0 K, with the film strained to the substrate. Indices are on the axes of each space group's standard setting. Each crystal was relaxed beforehand in r²SCAN+rVV10 in VASP. The learned potential PET-MAD ranked its faces and endings, and with D3 chose the arrangement, and but for magnetic metals and some other magnets set the film's thinning and inner displacements and each slab's far face, which DFT holds as they are. r²SCAN+rVV10 in our DFT code (PAW, 480 eV, dipole correction) relaxed up to 6 Å on each side of the interface, and the same atoms of each slab alone, for up to three pairs of endings. The values are those of the pair with the highest work of separation less the cost of its two cuts, which is the potential's less what the bare slabs gain in DFT. Band edges are those of the unstrained bulk crystals in HSE06, plus any spin–orbit shift from r²SCAN in VASP, lined up by the atoms' potentials in each slab's middle, and followed to the interface along any field there.", "check_against_measurements": {"summary": "The barriers were compared with published measurements on 249 pairs, whatever face was measured and with a pair's two barriers related by its measured gap, and were 0.45 eV off for electrons and 0.53 for holes (root mean square), with the largest misses on wide gaps. Their differences between two substrates under one metal beat predicting none, though for electrons only narrowly without the gaps of over 5 eV, but those between two metals on one substrate didn't: they were 0.44 eV off against 0.38, though 70% of those measured at 0.2 eV or more had the right sign. The works were compared with those of 62 pairs, mostly from liquid drops on ceramics or glass and then raised by 28% (the median by which the solid metals' calculated surface energies exceed their liquids' measured surface tensions), and were 0.76 J/m² too high on average, most of all on nitrides, SiC and diamond, and their differences were worse than predicting none (1.04 against 0.54 J/m²). The dipole is unchecked. Where two metals' barriers were calculated to differ by 0.65 eV or more, the measured difference was typically a third of that, so a ranking of metals is the calculation's, and may not hold in real contacts. The 25 electron barriers that were calculated at 0.6 eV or less, with 1.5 eV or more for holes, were 0.5 eV too low on average. About a fifth of the library was added after this comparison: most of its magnets, ordered alloys and semimetals, every crystal of over 24 atoms, and those with Pr, Nd or a noble gas. Eleven electron barriers with those metals, seven of them Cr's, were then 0.77 eV off, or 0.43 without Cr on BN, which was 2.2 eV too low. Three more were stopped unfinished.", "properties": {"electron barrier": {"bar": "missed, with an error in a change of substrate of 0.63 eV, against a bar of 0.40 and 1.31 for predicting no change", "least_change_taken_as_resolved": "0.65 eV"}, "hole barrier": {"bar": "missed, with an error in a change of substrate of 0.80 eV, against a bar of 0.40 and 1.71 for predicting no change", "least_change_taken_as_resolved": "0.8 eV"}}, "failed": {"a barrier's change between two metals on one substrate": "an error of 0.44 eV, against a bar of 0.40 and 0.38 for predicting no change", "work of separation": "an error in a change of 1.04 J/m², against a bar of 0.45 and 0.54 for predicting no change"}}, "known_limit": "Against measurements of liquid metals on crystals with a gap, this method's works of separation did worse than predicting no change. They are those of ideal, clean faces, and can be many times the measured ones, above all on diamond, SiC and nitrides. Where our DFT code holds a lanthanide's 4f shell in the core, it uses pslibrary's PAW files with an added f projector. That projector was set by agreement with VASP, so a repeat in VASP isn't wholly independent.", "warnings": ["The 4f electrons of Gd are held in the core, as for a trivalent atom, by pslibrary's PAW files with an added f projector that was set by agreement with VASP.", "Only those faces of Gd₂O₃ that have small cells were tried, so it may have one of lower energy.", "Nothing tests how far the two crystals would react in time, or whether this interface could be grown. Other faces, endings or oxygen contents can give very different values."], "caution": "Some of these results are doubtful; see the notes after them.", "substrate": {"formula": "Gd2O3", "space_group": "Ia-3", "lattice_lengths_A": [10.717, 10.717, 10.717], "face": "(110)", "cells_in_the_ending": 1, "outer_planes_before_relaxing": "Gd₃O₃, GdO₃ at 0.4 Å, GdO₃ at 1.9 Å, Gd₃O₂ at 2.2 Å", "on_the_relaxed_bare_face": "each element's outermost atom lies at a depth of 0.0 Å for O and 0.0 Å for Gd", "hse06_gap_eV": 5.39, "r2scan_rvv10_gap_without_spin_orbit_coupling_eV": 4.34, "spin_orbit_coupling_included": true, "bare_ionisation_energy_eV": 5.69, "bare_electron_affinity_eV": 0.3}, "film": {"formula": "Pt2Si", "space_group": "I4/mmm", "lattice_lengths_A": [3.938, 3.938, 5.954], "face": "(101)", "cells_in_the_ending": 1, "outer_planes_before_relaxing": "Pt, Si at 0.8 Å, Pt at 1.6 Å", "on_the_relaxed_bare_face": "each element's outermost atom lies at a depth of 0.0 Å for Pt and 0.4 Å for Si", "note": "The lattice lengths are the unstrained crystal's, and the bare levels the strained film's.", "bare_work_function_eV": 5.23}, "fit": "11 cells of Pt₂Si(101) on 2 of Gd₂O₃(110), with [1-2-1] along [001], in 162.4 Å² and 332 atoms; the film is strained by +4.2% and +0.8% in the plane and −2.4% along its normal", "values": {"electron_barrier_eV": 2.75, "hole_barrier_eV": 2.64, "work_of_separation_J_per_m2": 1.3, "shortest_distance_across_A": 1.67, "interface_dipole_eV": 2.19}, "standard_errors": {"electron_barrier_eV": 0.06, "hole_barrier_eV": 0.06, "interface_dipole_eV": 0.05}, "definitions": {"electron_barrier_eV": "The substrate's conduction edge less the Fermi level.", "hole_barrier_eV": "The Fermi level less the substrate's valence edge.", "work_of_separation_J_per_m2": "The energy to part the interface into two relaxed slabs, with the film still strained.", "shortest_distance_across_A": "The shortest distance between an atom of the substrate and one of the film.", "interface_dipole_eV": "How far joining raises the film's levels against the substrate's, from where a common vacuum level puts them.", "standard_errors": "Rough allowances for tied endings, a field in a slab, charge in r²SCAN's bands or a semimetal's gap on the k-mesh. They aren't statistical, and leave out the method's own error."}, "search": ["the learned potential PET-MAD, with D3's dispersion, relaxed 64 placings of 2 pairs of endings, and has a work of separation of 1.41 J/m² for this one", "Gd₂O₃ ends, before relaxing and in one cell of its face, in Gd₃O₃, GdO₃ at 0.4 Å, GdO₃ at 1.9 Å, Gd₃O₂ at 2.2 Å", "Pt₂Si ends, before relaxing and in one cell of its face, in Pt, Si at 0.8 Å, Pt at 1.6 Å", "the potential has no spin, and was given Y in place of Gd"], "other_endings": ["in the same DFT with Gd₂O₃ ending in GdO₃, Gd₃O₂ at 0.4 Å, O at 0.6 Å, Gd₃O₃ at 2.1 Å, which ranks 0.01 J/m² behind: electron barrier 2.63 eV, hole barrier 2.76 eV, dipole +2.09 eV and work of separation 1.29 J/m², with a bare ionisation energy of 5.90 eV for Gd₂O₃ and Si–O nearest across (its joined cell's furthest atom, of Si, moved 1.15 Å)", "another pair of endings ties with the first, in this ranking or in the potential's alone, so its values could have come first"], "bonding": "shortest distance across 1.67 Å (Si–O, the film's atom first); contacts within 1.17 times their covalent radii and 0.7 Å of both atoms' shortest: Si–O 1.2 per nm² at 1.67–1.68 Å, Pt–O 1.8 per nm² at 2.20–2.21 Å, Pt–Gd 5.5 per nm² at 2.86–3.74 Å, Si–Gd 3.7 per nm² at 3.00–3.53 Å", "structure": {"cell_A": [[6.187, 8.75, 0.0], [-12.375, 8.75, 0.0], [0.0, 0.0, 43.2]], "symbols": "O Gd O O Gd Gd O O Gd O Gd O O O Gd Gd O O O Gd O Gd O O Gd Gd O O Gd O Gd O O O Gd Gd O O O Gd O Gd O O Gd Gd O O Gd O Gd O O O Gd Gd O O O Gd O Gd O O Gd Gd O O Gd O Gd O O O Gd Gd O O O Gd O Gd O O Gd Gd O O Gd O Gd O O O Gd Gd O O O Gd O Gd O O Gd Gd O O Gd O Gd O O O Gd Gd O O O Gd O Gd O O Gd Gd O O Gd O Gd O O O Gd Gd O O O Gd O Gd O O Gd Gd O O Gd O Gd O O O Gd Gd O O O Gd O Gd O O Gd Gd O O Gd O Gd O O O Gd Gd O O O Gd O Gd O O Gd Gd O O Gd O Gd O O O Gd Gd O O O Gd Pt Si Pt Pt Si Pt Pt Si Pt Pt Si Pt Pt Si Pt Pt Si Pt Pt Si Pt Pt Si Pt Pt Si Pt Pt Si Pt Pt Si Pt Pt Si Pt Pt Si Pt Pt Si Pt Pt Si Pt Pt Si Pt Pt Si Pt Pt Si Pt Pt Si Pt Pt Si Pt Pt Si Pt Pt Si Pt Pt Si Pt Pt Si Pt Pt Si Pt Pt Si Pt Pt Si Pt Pt Si Pt Pt Si Pt Pt Si Pt Pt Si Pt Pt Si Pt Pt Si Pt Pt Si Pt Pt Si Pt Pt Si Pt Pt Si Pt Pt Si Pt Pt Si Pt Pt Si Pt Pt Si Pt Pt Si Pt Pt Si Pt Pt Si Pt", "substrate_atoms": 200, "positions_from_the_learned_potential_A": [[0.88, 4.3, 6.58], [-8.03, 8.96, 6.78], [-8.52, 11.08, 6.65], [-5.66, 14.73, 6.81], [1.56, 2.26, 6.95], [4.66, 6.6, 6.97], [2.48, 7.08, 6.86], [-3.74, 10.77, 7.15], [-1.24, 4.23, 7.12], [-10.09, 8.77, 7.18], [1.75, 5.41, 8.27], [5.31, 7.93, 8.49], [-7.05, 9.6, 8.56], [-8.29, 14.04, 8.55], [-7.91, 11.79, 8.65], [-1.75, 7.35, 8.56], [-5.69, 12.17, 8.79], [2.13, 3.16, 8.85], [-0.47, 5.47, 8.8], [-4.81, 10.03, 8.89], [-0.74, 8.64, 10.2], [4.43, 6.73, 10.32], [2.1, 6.54, 10.28], [-0.47, 2.34, 10.46], [-1.54, 4.38, 10.54], [-7.74, 8.75, 10.55], [-5.71, 15.17, 10.6], [-8.28, 10.97, 10.77], [-10.62, 10.79, 10.76], [-5.44, 8.83, 10.86], [-1.35, 7.52, 12.14], [-5.7, 12.02, 12.21], [-8.27, 14.39, 12.22], [-0.49, 5.32, 12.3], [1.74, 5.74, 12.37], [-4.45, 10.12, 12.37], [2.08, 3.5, 12.45], [0.86, 7.94, 12.53], [-11.52, 9.57, 12.54], [-7.93, 12.17, 12.61], [3.95, 8.74, 13.95], [-4.83, 13.26, 14.03], [-2.35, 6.8, 14.04], [-8.54, 10.62, 14.17], [-7.73, 15.31, 14.27], [1.55, 2.19, 14.27], [-0.74, 2.5, 14.36], [2.35, 6.32, 14.49], [1.74, 8.61, 14.51], [-7.04, 13.13, 14.59], [-4.45, 9.71, 15.93], [2.24, 3.55, 16.0], [-0.86, 5.19, 16.01], [-11.36, 9.63, 16.09], [-1.74, 7.38, 16.16], [-7.93, 11.76, 16.16], [0.49, 7.81, 16.24], [5.18, 7.49, 16.32], [-6.68, 9.86, 16.33], [1.35, 5.61, 16.4], [-6.93, 13.05, 17.74], [1.35, 2.32, 17.82], [-4.1, 10.89, 17.83], [2.6, 6.7, 17.96], [-7.73, 8.75, 18.06], [-1.55, 4.38, 18.06], [-8.79, 10.8, 18.15], [-2.08, 6.61, 18.28], [-7.54, 15.18, 18.3], [0.74, 4.45, 18.38], [-7.52, 11.9, 19.67], [0.48, 7.65, 19.74], [-11.38, 10.0, 19.75], [-6.66, 9.71, 19.83], [-4.44, 10.14, 19.93], [1.75, 5.75, 19.91], [5.18, 7.88, 19.96], [-5.29, 12.34, 20.08], [-8.44, 13.94, 20.04], [-1.75, 7.83, 20.1], [0.9, 4.39, 21.59], [-7.94, 8.86, 21.54], [-8.62, 11.15, 21.48], [-5.43, 15.01, 21.69], [-10.84, 10.91, 21.72], [4.62, 6.53, 21.81], [2.32, 6.87, 21.89], [-3.76, 10.77, 22.0], [-1.35, 4.26, 22.04], [-10.18, 8.78, 22.12], [1.84, 5.3, 23.4], [5.37, 8.02, 23.23], [-6.98, 9.62, 23.3], [-8.41, 13.8, 23.28], [-7.84, 11.71, 23.51], [-1.92, 7.53, 23.48], [-5.74, 12.13, 23.43], [-10.31, 11.63, 23.85], [-0.5, 5.69, 23.86], [-4.95, 10.0, 23.7], [-2.22, 13.05, 6.58], [1.25, 8.96, 6.78], [0.76, 11.08, 6.65], [-2.57, 5.98, 6.81], [-1.53, 11.01, 6.95], [-4.62, 6.6, 6.97], [-6.8, 7.08, 6.86], [-0.64, 2.02, 7.15], [-4.33, 12.98, 7.12], [-0.81, 8.77, 7.18], [-7.53, 5.41, 8.27], [-3.97, 7.93, 8.49], [2.23, 9.6, 8.56], [-5.19, 5.29, 8.55], [1.38, 11.79, 8.65], [-4.84, 16.1, 8.56], [-2.6, 3.42, 8.79], [-0.96, 11.91, 8.85], [-3.56, 14.22, 8.8], [-1.72, 1.28, 8.89], [-10.02, 8.64, 10.2], [-4.85, 6.73, 10.32], [-7.18, 6.54, 10.28], [-3.56, 11.09, 10.46], [-4.63, 13.13, 10.54], [1.54, 8.75, 10.55], [-2.62, 6.42, 10.6], [1.0, 10.97, 10.77], [-1.34, 10.79, 10.76], [3.84, 8.83, 10.86], [-10.63, 7.52, 12.14], [-2.6, 3.27, 12.21], [-5.18, 5.64, 12.22], [-3.58, 14.07, 12.3], [-7.54, 5.74, 12.37], [-1.35, 1.37, 12.37], [-1.01, 12.25, 12.45], [-8.43, 7.94, 12.53], [-2.24, 9.57, 12.54], [-4.83, 3.42, 12.61], [-5.33, 8.74, 13.95], [-1.74, 4.51, 14.03], [-5.45, 15.55, 14.04], [0.74, 10.62, 14.17], [-4.64, 6.56, 14.27], [-1.55, 10.94, 14.27], [-3.83, 11.25, 14.36], [-6.93, 6.32, 14.49], [-7.54, 8.61, 14.51], [-3.95, 4.38, 14.59], [-1.35, 0.96, 15.93], [-0.86, 12.3, 16.0], [-3.95, 13.94, 16.01], [-2.08, 9.63, 16.09], [-4.83, 16.13, 16.16], [1.35, 11.76, 16.16], [-8.79, 7.81, 16.24], [-4.1, 7.49, 16.32], [2.6, 9.86, 16.33], [-7.93, 5.61, 16.4], [-3.83, 4.3, 17.74], [-1.74, 11.07, 17.82], [-1.01, 2.14, 17.83], [-6.68, 6.7, 17.96], [1.55, 8.75, 18.06], [-4.64, 13.13, 18.06], [0.49, 10.8, 18.15], [-5.18, 15.36, 18.28], [-4.45, 6.43, 18.3], [-2.35, 13.2, 18.38], [-4.45, 3.16, 19.67], [-8.82, 7.64, 19.73], [-2.07, 10.03, 19.77], [2.62, 9.7, 19.81], [-1.37, 1.35, 19.9], [-7.52, 5.75, 19.91], [-4.07, 7.91, 19.93], [-2.22, 3.58, 20.1], [-5.33, 5.2, 20.02], [-4.86, 16.54, 20.12], [-2.11, 13.13, 21.55], [1.36, 8.88, 21.54], [0.73, 11.13, 21.49], [-2.32, 6.27, 21.68], [-1.52, 10.96, 21.81], [-4.68, 6.59, 21.77], [-6.92, 6.89, 21.84], [-0.72, 2.02, 21.97], [-4.39, 13.04, 22.06], [-0.86, 8.78, 22.13], [-7.38, 5.3, 23.41], [-3.95, 8.09, 23.25], [2.4, 9.65, 23.29], [-5.16, 5.07, 23.19], [1.45, 11.74, 23.53], [-4.92, 16.2, 23.53], [-2.49, 3.38, 23.72], [-0.88, 11.82, 23.81], [-3.42, 14.54, 23.7], [4.46, 9.9, 23.71], [4.62, 7.96, 36.62], [-5.5, 15.89, 36.26], [0.13, 0.83, 35.31], [-5.46, 15.97, 33.76], [0.17, 0.83, 32.94], [4.68, 7.96, 32.18], [0.21, 0.68, 30.54], [4.71, 7.82, 29.8], [-5.4, 15.77, 29.02], [4.78, 7.89, 27.43], [3.09, 6.37, 26.49], [0.36, 0.83, 26.15], [-10.0, 8.76, 36.62], [-7.75, 7.93, 36.26], [-8.31, 10.38, 35.31], [-7.72, 8.02, 33.76], [-8.26, 10.38, 32.94], [-9.95, 8.75, 32.18], [-8.22, 10.23, 30.54], [-9.9, 8.65, 29.76], [-7.64, 7.77, 28.98], [-9.82, 8.51, 27.39], [-5.39, 15.85, 26.56], [-8.28, 10.33, 26.18], [-8.88, 12.73, 36.62], [-6.63, 11.91, 36.26], [-7.18, 14.36, 35.31], [-6.59, 11.99, 33.76], [-7.14, 14.35, 32.94], [-8.82, 12.73, 32.18], [-7.1, 14.21, 30.54], [-8.8, 12.57, 29.77], [-6.5, 11.76, 28.98], [-8.73, 12.63, 27.45], [-10.44, 11.25, 25.47], [-7.06, 14.26, 26.05], [-7.19, 5.57, 36.62], [-4.94, 4.75, 36.26], [-5.5, 7.2, 35.31], [-4.9, 4.83, 33.76], [-5.45, 7.19, 32.94], [-7.13, 5.57, 32.18], [-5.41, 7.05, 30.54], [-7.1, 5.44, 29.77], [-4.86, 4.62, 28.98], [-7.1, 5.42, 27.38], [-2.56, 12.66, 26.51], [-5.38, 7.03, 26.07], [-6.06, 9.55, 36.62], [-3.82, 8.73, 36.26], [-4.37, 11.18, 35.31], [-3.78, 8.81, 33.76], [-4.33, 11.17, 32.94], [-6.01, 9.55, 32.18], [-4.29, 11.03, 30.54], [-5.96, 9.39, 29.77], [-3.69, 8.56, 28.96], [-5.99, 9.36, 27.41], [-7.63, 7.84, 26.42], [-4.24, 11.01, 26.3], [-4.94, 13.53, 36.62], [-2.69, 12.71, 36.26], [-3.25, 15.15, 35.31], [-2.65, 12.79, 33.76], [-3.2, 15.15, 32.94], [-4.88, 13.52, 32.18], [-3.16, 15.0, 30.54], [-4.85, 13.39, 29.79], [-2.6, 12.58, 28.99], [-4.8, 13.47, 27.41], [-6.5, 11.9, 26.5], [-3.1, 14.99, 25.79], [1.81, 11.14, 36.62], [-2.13, 1.57, 36.26], [-2.68, 4.02, 35.31], [-2.09, 1.65, 33.76], [-2.64, 4.01, 32.94], [1.87, 11.14, 32.18], [-2.6, 3.87, 30.54], [1.89, 11.02, 29.78], [-2.05, 1.47, 29.04], [1.92, 11.1, 27.39], [0.28, 9.48, 26.47], [-2.52, 3.96, 25.82], [-3.25, 6.37, 36.62], [-1.0, 5.55, 36.26], [-1.56, 7.99, 35.31], [-0.97, 5.63, 33.76], [-1.51, 7.99, 32.94], [-3.2, 6.37, 32.18], [-1.47, 7.84, 30.54], [-3.14, 6.21, 29.77], [-0.89, 5.44, 28.99], [-3.11, 6.11, 27.41], [-4.8, 4.67, 26.46], [-1.41, 7.77, 26.26], [-2.13, 10.35, 36.62], [0.12, 9.53, 36.26], [-0.43, 11.97, 35.31], [0.16, 9.61, 33.76], [-0.39, 11.97, 32.94], [-2.07, 10.34, 32.18], [-0.35, 11.82, 30.54], [-2.04, 10.2, 29.79], [0.24, 9.41, 29.0], [-1.93, 10.22, 27.44], [-3.65, 8.63, 26.5], [-0.29, 11.81, 25.91], [-0.44, 3.19, 36.62], [-10.57, 11.12, 36.26], [1.25, 4.81, 35.31], [-10.53, 11.2, 33.76], [1.3, 4.81, 32.94], [-0.38, 3.18, 32.18], [1.34, 4.66, 30.54], [-0.31, 3.07, 29.78], [-10.46, 10.96, 28.95], [-0.38, 3.14, 27.46], [-1.96, 1.55, 26.65], [1.36, 4.71, 26.32], [0.69, 7.16, 36.62], [2.93, 6.34, 36.26], [2.38, 8.79, 35.31], [2.97, 6.43, 33.76], [2.42, 8.78, 32.94], [0.74, 7.16, 32.18], [2.46, 8.64, 30.54], [0.78, 7.02, 29.78], [3.05, 6.21, 28.98], [0.86, 7.1, 27.46], [-0.73, 5.53, 25.53], [2.54, 8.72, 26.07]], "relaxed_positions_A": [[0.88, 4.3, 6.58], [-8.03, 8.96, 6.78], [-8.52, 11.08, 6.65], [-5.66, 14.73, 6.81], [1.56, 2.26, 6.95], [4.66, 6.6, 6.97], [2.48, 7.08, 6.86], [-3.74, 10.77, 7.15], [-1.24, 4.23, 7.12], [-10.09, 8.77, 7.18], [1.75, 5.41, 8.27], [5.31, 7.93, 8.49], [-7.05, 9.6, 8.56], [-8.29, 14.04, 8.55], [-7.91, 11.79, 8.65], [-1.75, 7.35, 8.56], [-5.69, 12.17, 8.79], [2.13, 3.16, 8.85], [-0.47, 5.47, 8.8], [-4.81, 10.03, 8.89], [-0.74, 8.64, 10.2], [4.43, 6.73, 10.32], [2.1, 6.54, 10.28], [-0.47, 2.34, 10.46], [-1.54, 4.38, 10.54], [-7.74, 8.75, 10.55], [-5.71, 15.17, 10.6], [-8.28, 10.97, 10.77], [-10.62, 10.79, 10.76], [-5.44, 8.83, 10.86], [-1.35, 7.52, 12.14], [-5.7, 12.02, 12.21], [-8.27, 14.39, 12.22], [-0.49, 5.32, 12.3], [1.74, 5.74, 12.37], [-4.45, 10.12, 12.37], [2.08, 3.5, 12.45], [0.86, 7.94, 12.53], [-11.52, 9.57, 12.54], [-7.93, 12.17, 12.61], [3.95, 8.74, 13.95], [-4.83, 13.26, 14.03], [-2.35, 6.8, 14.04], [-8.54, 10.62, 14.17], [-7.73, 15.31, 14.27], [1.55, 2.19, 14.27], [-0.74, 2.5, 14.36], [2.35, 6.32, 14.49], [1.74, 8.61, 14.51], [-7.04, 13.13, 14.59], [-4.45, 9.71, 15.93], [2.24, 3.55, 16.0], [-0.86, 5.19, 16.01], [-11.36, 9.63, 16.09], [-1.74, 7.38, 16.16], [-7.93, 11.76, 16.16], [0.49, 7.81, 16.24], [5.18, 7.49, 16.32], [-6.68, 9.86, 16.33], [1.35, 5.61, 16.4], [-6.93, 13.05, 17.74], [1.35, 2.32, 17.82], [-4.1, 10.89, 17.83], [2.6, 6.7, 17.96], [-7.73, 8.75, 18.06], [-1.55, 4.38, 18.06], [-8.79, 10.8, 18.15], [-2.08, 6.61, 18.28], [-7.54, 15.18, 18.3], [0.74, 4.45, 18.38], [-7.51, 11.9, 19.71], [0.49, 7.64, 19.78], [-11.37, 10.02, 19.79], [-6.66, 9.7, 19.87], [-4.43, 10.15, 19.97], [1.75, 5.75, 19.95], [5.18, 7.88, 19.99], [-5.29, 12.36, 20.12], [-8.45, 13.94, 20.08], [-1.74, 7.82, 20.15], [0.89, 4.41, 21.68], [-7.93, 8.87, 21.59], [-8.6, 11.17, 21.56], [-5.42, 15.04, 21.77], [-10.83, 10.93, 21.78], [4.63, 6.53, 21.88], [2.33, 6.86, 21.95], [-3.77, 10.77, 22.06], [-1.36, 4.26, 22.12], [-10.16, 8.79, 22.19], [1.82, 5.34, 23.51], [5.39, 8.03, 23.29], [-6.98, 9.6, 23.41], [-8.42, 13.82, 23.41], [-7.86, 11.7, 23.63], [-1.9, 7.54, 23.58], [-5.75, 12.13, 23.53], [-10.35, 11.64, 23.97], [-0.53, 5.67, 24.01], [-4.94, 10.01, 23.82], [-2.22, 13.05, 6.58], [1.25, 8.96, 6.78], [0.76, 11.08, 6.65], [-2.57, 5.98, 6.81], [-1.53, 11.01, 6.95], [-4.62, 6.6, 6.97], [-6.8, 7.08, 6.86], [-0.64, 2.02, 7.15], [-4.33, 12.98, 7.12], [-0.81, 8.77, 7.18], [-7.53, 5.41, 8.27], [-3.97, 7.93, 8.49], [2.23, 9.6, 8.56], [-5.19, 5.29, 8.55], [1.38, 11.79, 8.65], [-4.84, 16.1, 8.56], [-2.6, 3.42, 8.79], [-0.96, 11.91, 8.85], [-3.56, 14.22, 8.8], [-1.72, 1.28, 8.89], [-10.02, 8.64, 10.2], [-4.85, 6.73, 10.32], [-7.18, 6.54, 10.28], [-3.56, 11.09, 10.46], [-4.63, 13.13, 10.54], [1.54, 8.75, 10.55], [-2.62, 6.42, 10.6], [1.0, 10.97, 10.77], [-1.34, 10.79, 10.76], [3.84, 8.83, 10.86], [-10.63, 7.52, 12.14], [-2.6, 3.27, 12.21], [-5.18, 5.64, 12.22], [-3.58, 14.07, 12.3], [-7.54, 5.74, 12.37], [-1.35, 1.37, 12.37], [-1.01, 12.25, 12.45], [-8.43, 7.94, 12.53], [-2.24, 9.57, 12.54], [-4.83, 3.42, 12.61], [-5.33, 8.74, 13.95], [-1.74, 4.51, 14.03], [-5.45, 15.55, 14.04], [0.74, 10.62, 14.17], [-4.64, 6.56, 14.27], [-1.55, 10.94, 14.27], [-3.83, 11.25, 14.36], [-6.93, 6.32, 14.49], [-7.54, 8.61, 14.51], [-3.95, 4.38, 14.59], [-1.35, 0.96, 15.93], [-0.86, 12.3, 16.0], [-3.95, 13.94, 16.01], [-2.08, 9.63, 16.09], [-4.83, 16.13, 16.16], [1.35, 11.76, 16.16], [-8.79, 7.81, 16.24], [-4.1, 7.49, 16.32], [2.6, 9.86, 16.33], [-7.93, 5.61, 16.4], [-3.83, 4.3, 17.74], [-1.74, 11.07, 17.82], [-1.01, 2.14, 17.83], [-6.68, 6.7, 17.96], [1.55, 8.75, 18.06], [-4.64, 13.13, 18.06], [0.49, 10.8, 18.15], [-5.18, 15.36, 18.28], [-4.45, 6.43, 18.3], [-2.35, 13.2, 18.38], [-4.45, 3.16, 19.7], [-8.82, 7.63, 19.77], [-2.06, 10.04, 19.82], [2.61, 9.7, 19.86], [-1.37, 1.36, 19.94], [-7.53, 5.74, 19.95], [-4.07, 7.91, 19.96], [-2.22, 3.59, 20.14], [-5.34, 5.21, 20.06], [-4.86, 16.54, 20.17], [-2.11, 13.14, 21.63], [1.38, 8.88, 21.6], [0.76, 11.14, 21.58], [-2.3, 6.29, 21.76], [-1.51, 10.97, 21.87], [-4.67, 6.6, 21.83], [-6.92, 6.88, 21.91], [-0.73, 2.03, 22.03], [-4.39, 13.05, 22.14], [-0.83, 8.78, 22.2], [-7.38, 5.32, 23.51], [-3.94, 8.11, 23.32], [2.42, 9.6, 23.44], [-5.15, 5.06, 23.28], [1.44, 11.71, 23.65], [-4.9, 16.23, 23.63], [-2.49, 3.39, 23.83], [-0.91, 11.82, 23.91], [-3.44, 14.53, 23.8], [4.5, 9.92, 23.84], [4.61, 7.94, 36.74], [-5.52, 15.87, 36.38], [0.11, 0.81, 35.44], [-5.48, 15.95, 33.88], [0.16, 0.81, 33.07], [4.66, 7.93, 32.31], [0.2, 0.66, 30.67], [4.7, 7.8, 29.91], [-5.42, 15.77, 29.14], [4.77, 7.88, 27.53], [3.09, 6.33, 26.66], [0.36, 0.82, 26.27], [-10.02, 8.73, 36.74], [-7.77, 7.91, 36.38], [-8.33, 10.36, 35.44], [-7.73, 7.99, 33.88], [-8.28, 10.35, 33.07], [-9.96, 8.73, 32.31], [-8.24, 10.21, 30.67], [-9.92, 8.64, 29.88], [-7.67, 7.76, 29.11], [-9.84, 8.51, 27.5], [-5.38, 15.81, 26.71], [-8.33, 10.34, 26.3], [-8.89, 12.71, 36.74], [-6.64, 11.89, 36.38], [-7.2, 14.33, 35.44], [-6.61, 11.97, 33.88], [-7.15, 14.33, 33.07], [-8.84, 12.71, 32.31], [-7.12, 14.18, 30.67], [-8.82, 12.54, 29.9], [-6.53, 11.76, 29.11], [-8.75, 12.65, 27.57], [-10.48, 11.26, 25.59], [-7.05, 14.25, 26.12], [-7.2, 5.55, 36.74], [-4.96, 4.73, 36.38], [-5.51, 7.18, 35.44], [-4.92, 4.81, 33.88], [-5.47, 7.17, 33.07], [-7.15, 5.55, 32.31], [-5.43, 7.03, 30.67], [-7.11, 5.42, 29.91], [-4.88, 4.6, 29.1], [-7.1, 5.41, 27.52], [-2.56, 12.64, 26.66], [-5.39, 7.02, 26.19], [-6.08, 9.53, 36.74], [-3.83, 8.71, 36.38], [-4.39, 11.15, 35.44], [-3.79, 8.79, 33.88], [-4.34, 11.15, 33.07], [-6.02, 9.52, 32.31], [-4.3, 11.0, 30.67], [-5.99, 9.37, 29.9], [-3.73, 8.56, 29.1], [-6.03, 9.37, 27.52], [-7.64, 7.8, 26.59], [-4.25, 11.0, 26.43], [-4.95, 13.5, 36.74], [-2.71, 12.68, 36.38], [-3.26, 15.13, 35.44], [-2.67, 12.77, 33.88], [-3.22, 15.12, 33.07], [-4.9, 13.5, 32.31], [-3.18, 14.98, 30.67], [-4.86, 13.37, 29.91], [-2.61, 12.56, 29.11], [-4.81, 13.46, 27.54], [-6.51, 11.89, 26.67], [-3.09, 14.96, 25.93], [1.8, 11.12, 36.74], [-2.14, 1.55, 36.38], [-2.7, 3.99, 35.44], [-2.11, 1.63, 33.88], [-2.65, 3.99, 33.07], [1.85, 11.12, 32.31], [-2.62, 3.84, 30.67], [1.88, 11.0, 29.91], [-2.06, 1.44, 29.17], [1.92, 11.07, 27.51], [0.29, 9.46, 26.64], [-2.53, 3.93, 25.97], [-3.27, 6.35, 36.74], [-1.02, 5.53, 36.38], [-1.58, 7.97, 35.44], [-0.98, 5.61, 33.88], [-1.53, 7.97, 33.07], [-3.21, 6.34, 32.31], [-1.49, 7.82, 30.67], [-3.15, 6.19, 29.89], [-0.91, 5.43, 29.1], [-3.14, 6.12, 27.54], [-4.82, 4.66, 26.6], [-1.41, 7.75, 26.4], [-2.14, 10.32, 36.74], [0.11, 9.5, 36.38], [-0.45, 11.95, 35.44], [0.14, 9.58, 33.88], [-0.4, 11.94, 33.07], [-2.09, 10.32, 32.31], [-0.37, 11.8, 30.67], [-2.05, 10.18, 29.91], [0.23, 9.4, 29.12], [-1.94, 10.19, 27.57], [-3.68, 8.62, 26.68], [-0.3, 11.79, 26.04], [-0.45, 3.16, 36.74], [-10.58, 11.09, 36.38], [1.24, 4.79, 35.44], [-10.54, 11.18, 33.88], [1.28, 4.78, 33.07], [-0.4, 3.16, 32.31], [1.32, 4.64, 30.67], [-0.33, 3.05, 29.9], [-10.48, 10.96, 29.06], [-0.41, 3.1, 27.58], [-2.0, 1.51, 26.8], [1.32, 4.68, 26.47], [0.67, 7.14, 36.74], [2.92, 6.32, 36.38], [2.36, 8.77, 35.44], [2.96, 6.4, 33.88], [2.41, 8.76, 33.07], [0.73, 7.14, 32.31], [2.45, 8.62, 30.67], [0.76, 6.99, 29.91], [3.04, 6.21, 29.11], [0.86, 7.09, 27.58], [-0.76, 5.51, 25.67], [2.53, 8.68, 26.12]], "largest_force_eV_per_A": 0.028}, "notes_on_the_results": {"warnings": ["The joined cell has rearranged, moving an atom of Si in Pt₂Si by 1.2 Å, and another search could end elsewhere."]}, "run_times": ["structure search with the learned potential PET-MAD and D3 (332 atoms): 1,284 s on 16 vCPUs (AMD EPYC).", "r²SCAN+rVV10 potentials and edges of a bulk crystal in our DFT code (40 atoms): 15 s on 16 vCPUs (AMD EPYC).", "HSE06 band edges of a bulk crystal in our DFT code (40 atoms): 206 s on 60 vCPUs (AMD EPYC).", "r²SCAN+rVV10 relaxation of a slab in our DFT code, 3 runs (332 atoms): 3,061 to 8,506 s each on 60 vCPUs (AMD EPYC, Intel Xeon).", "r²SCAN+rVV10 single point of a slab in our DFT code, 2 runs (332 atoms): 3,925 to 5,442 s each on 60 vCPUs (AMD EPYC, Intel Xeon).", "r²SCAN+rVV10 relaxation of a slab in our DFT code, 2 runs (200 atoms): 1,304 to 1,562 s each on 16 vCPUs (AMD EPYC).", "r²SCAN+rVV10 single point of a slab in our DFT code, 2 runs (200 atoms): 1,055 to 3,822 s each on 16 vCPUs (AMD EPYC, Intel Xeon).", "r²SCAN+rVV10 relaxation of a slab in our DFT code (132 atoms): 178 s on 16 vCPUs (AMD EPYC).", "r²SCAN+rVV10 single point of a slab in our DFT code (132 atoms): 176 s on 16 vCPUs (AMD EPYC)."]}